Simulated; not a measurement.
{"series": "Thermal ALD from TiF4 and SiH3Cl", "what_changes": "the film or its face", "about": "These values are gathered from the members' own records, and the series may have further members that aren't given here. A pair of members is compared in the methods that have both. The methods disagree on it if two put it in opposite orders, each by more than any stated margin, and it's otherwise too close to tell if one is within that margin. Signs are counted likewise. A percentage is null where the mean size is within the margin. Agreement between methods doesn't show that they're right.", "quantities": [{"quantity": "the lowest temperature at which the film grows, limited or not, in K", "methods_and_checks": ["Our own mean-field simulations of thermal ALD on one face of the film, every 25 °C from 50 to 650 °C, with rate constants from plane-wave DFT: rev-vdW-DF2's structures and vibrations, and each functional's single points. Doses are 10 Pa of the precursor for 2 s and 100 Pa of each co-reactant for 10 s. optB88-vdW is close kin to rev-vdW-DF2, and RPBE has no dispersion, which can give a molecule a false barrier to landing. The model has only the film's own surface and buries free carbon only where a quantity says so, so it can miss the decomposition that ends a real window. It assumes that by-products never return, so that an uphill cycle can run, that a dose of Si or B limits itself, and that just one layer of a compound film can react in a cycle, and mixes freely. It also assumes that H and a co-reactant's own species don't crowd the precursor's, though in DFT's layers they do. Many windows rest on that, so a note gives rev-vdW-DF2's value with shared crowding where it differs. Each cycle has its own list of steps, whose choice can change a carbon-bearing precursor's growth hundreds of times, and decide whether there is any. A full layer can jam, since a step's products need their whole size in it, which can give a false lack of growth. Growth counts as the film's where it's near its composition, the precursor doesn't go on depositing with its residues, and no one foreign solid stays favoured, with over one atom a nm² of its foreign elements on the face, through all the doses (in unlimited growth, the precursor's) of the last cycle, or of most of the last ones where they swing. One usually is after some dose, so a real film may be impure. Growth doesn't count as self-limited where a longer dose of the precursor, or of a co-reactant with Al or Zn, was found to raise the deposit steeply, to several layers. All four functionals put every checked deposition from a halide, a carbonyl or RuO4 too far uphill, by about half of its enthalpy's mean size, so a lack of growth, or etching, may be false even where they agree. This model missed our pass mark against published processes (70% of each outcome right, and temperatures within 50 K, better than guessing their median and 75% in order). So did an earlier version, whose cases guided its changes. It ran at its own doses, on flat faces, and is fitted to no case, but wasn't built blind to any. Growth counted, self-limited or not, at any temperature that the paper tried, unless one foreign solid stayed favoured. The figures are rev-vdW-DF2's. Its new cases are too few for a pass. Of 6 processes that grew the metal, it grew it in 3, but all of those are just old cases with one more dose. In 6 that grew an oxide or a nitride, it grew no metal, but nothing else either. For 7 precursors, its temperatures of decomposition were a mean 219 K from the published ones (42% of the absolute temperature; +162 K with its sign), or 120 K (23%; +40 K) if their carbon can become graphite, against 85 K for guessing their median. Many of the published ones are only upper bounds, and one is disputed. On the old cases, which are no test of the changes, it grew the metal in 19 of the 24 that did (RPBE in 4, and rev-vdW-DF2 in 2 if every adsorbate crowds every other), and wrongly in 3 of the 11 that didn't. It was off by 78 K (16%; +58 K) in 18 lowest reported temperatures of growth, against 47 K for guessing, and by 267 K (50%; +255 K) in 8 of decomposition, or 126 K (24%; +37 K) with graphite, against 86 K. Temperatures outside 50 to 650 °C count as those ends, and without graphite 9 of the 15 precursors didn't decompose below 650 °C. Most of the processes that grew the metal burn the ligands of Ru, Rh or Ir, and none confirms the model's growth from a chloride, or of a silicide or an aluminide. The model also missed our pass mark on published processes for Co, Cu, Ni, Pt, W and four nitrides, with no silicide or aluminide among them. They were listed beforehand, but the model was then changed after runs on closely related cycles, and a few weren't calculated. In rev-vdW-DF2 it grew the metal in 13 of 15 that did (7 if every adsorbate crowds every other, and 4 in RPBE), though two of those were only a Cu precursor's own decomposition. The count stayed at 13 until more of nitrogen's steps were added, which made it 14, but that came after these results had been seen, so the gain is no test. It grew the metal in just 2 of 12 more that had been set aside as poorer tests. It grew a conducting nitride in 2 of 10 that did, and only from 450 °C. Of 28 that gave an oxide, another nitride or nothing, it wrongly grew the conductor in 11 (4 with that crowding), and nothing in 14. With O₂ or O₃ as the only co-reactant, all 12 processes of Co, Cu, Ni and W really gave oxides, but it gave the metal in 7. It was off by a mean 122 K (23% of the absolute temperature; +89 K with its sign) in 11 lowest reported temperatures of growth, most of all on the nitrides, against 79 K for guessing their median. In 11 temperatures of decomposition, many only bounds and none on Cu or Ni, it was off by 264 K (51%; +264 K), or 135 K (26%; +84 K) with graphite, against 66 K. Those figures count as 650 °C the 2 that didn't grow below that, and the 7 that didn't decompose (1 with graphite)."], "members": [{"member": "C49-TiSi₂(021)", "note": "None up to 923 K in RPBE. With shared crowding, 523 K. The cycles already deposit from 448 K in r²SCAN+rVV10 (solid TiCl3) and 398 K in optB88-vdW (solid TiCl3), and only the favouring of that solid keeps this from counting. How much of it would form wasn't calculated. TiF3 leaves as fast as its vapour pressure in the model allows at 375 to 450 °C in r²SCAN+rVV10; 325 to 350 °C in optB88-vdW. That rate is an upper bound, and the pressure can be several powers of ten off, so any etching, onset or end of growth there is unsure. In rev-vdW-DF2 at 350 to 400 °C a dose converts or removes nearly all of the main solid in the one layer within reach, so with a deeper reach it might go on. Near or below the simulated amounts of SiCl*, DFT's layers rebuild the face or react, so their saturation is unsure, and a real face may go on reacting.", "rev-vdW-DF2": 398.0, "r²SCAN+rVV10": 548.0, "optB88-vdW": 473.0}, {"member": "C54-TiSi₂(111)", "note": "None up to 923 K in RPBE. With shared crowding, none. TiF3 leaves as fast as its vapour pressure in the model allows at 375 to 425 °C in r²SCAN+rVV10; 325 to 350 °C in optB88-vdW. That rate is an upper bound, and the pressure can be several powers of ten off, so any etching, onset or end of growth there is unsure. In rev-vdW-DF2 at 375 to 400 °C a dose converts or removes nearly all of the main solid in the one layer within reach, so with a deeper reach it might go on. Near or below the simulated amounts of F* and Si*, DFT's layers rebuild the face or react, so their saturation is unsure, and a real face may go on reacting.", "rev-vdW-DF2": 548.0, "r²SCAN+rVV10": 548.0, "optB88-vdW": 498.0}, {"member": "C54-TiSi₂(131)", "note": "With shared crowding, 748 K. TiF3 leaves as fast as its vapour pressure in the model allows at 275 to 325 °C in rev-vdW-DF2; 375 to 475 °C in r²SCAN+rVV10; 325 to 400 °C in optB88-vdW. That rate is an upper bound, and the pressure can be several powers of ten off, so any etching, onset or end of growth there is unsure. Whether the film grows up to 400 °C in rev-vdW-DF2 is reversed if a metal atom can join or leave the film with one halogen, as at a kink. Near or below the simulated amounts of Si*, DFT's layers rebuild the face or react, so their saturation is unsure, and a real face may go on reacting.", "rev-vdW-DF2": 698.0, "r²SCAN+rVV10": 723.0, "optB88-vdW": 673.0, "RPBE": 623.0}, {"member": "Ti₅Si₃(0001)", "note": "None up to 923 K in rev-vdW-DF2, r²SCAN+rVV10, optB88-vdW and RPBE. TiF3 leaves as fast as its vapour pressure in the model allows at 375 to 500 °C in r²SCAN+rVV10; 325 to 400 °C in optB88-vdW. That rate is an upper bound, and the pressure can be several powers of ten off, so any etching, onset or end of growth there is unsure. In rev-vdW-DF2 at 375 to 400 °C a dose converts or removes nearly all of the main solid in the one layer within reach, so with a deeper reach it might go on."}], "agreement": {"all methods but RPBE": {"on_each_member's_sign": {"agree": 3, "disagree": 0}, "on_each_pair's_order": {"agree": 2, "disagree": 0, "too_close_to_tell": 1}}, "all methods": {"on_each_member's_sign": {"agree": 3, "disagree": 0}, "on_each_pair's_order": {"agree": 2, "disagree": 0, "too_close_to_tell": 1}}, "r²SCAN+rVV10 against rev-vdW-DF2": {"on_each_member's_sign": {"agree": 3, "disagree": 0}, "on_each_pair's_order": {"agree": 2, "disagree": 0, "too_close_to_tell": 1}, "mean_difference": 58.3, "mean_absolute_difference_as_percent_of_the_mean_size": 10.6, "mean_absolute_difference_in_changes_between_members_as_percent_of_their_mean_size": 50.0}, "optB88-vdW against rev-vdW-DF2": {"on_each_member's_sign": {"agree": 3, "disagree": 0}, "on_each_pair's_order": {"agree": 2, "disagree": 0, "too_close_to_tell": 1}, "mean_difference": 0.0, "mean_absolute_difference_as_percent_of_the_mean_size": 9.1, "mean_absolute_difference_in_changes_between_members_as_percent_of_their_mean_size": 41.7}}}, {"quantity": "the width of the film's window of self-limited growth up to 400 °C, in K (25 for each temperature in it)", "methods_and_checks": ["Our own mean-field simulations of thermal ALD on one face of the film, every 25 °C from 50 to 650 °C, with rate constants from plane-wave DFT: rev-vdW-DF2's structures and vibrations, and each functional's single points. Doses are 10 Pa of the precursor for 2 s and 100 Pa of each co-reactant for 10 s. optB88-vdW is close kin to rev-vdW-DF2, and RPBE has no dispersion, which can give a molecule a false barrier to landing. The model has only the film's own surface and buries free carbon only where a quantity says so, so it can miss the decomposition that ends a real window. It assumes that by-products never return, so that an uphill cycle can run, that a dose of Si or B limits itself, and that just one layer of a compound film can react in a cycle, and mixes freely. It also assumes that H and a co-reactant's own species don't crowd the precursor's, though in DFT's layers they do. Many windows rest on that, so a note gives rev-vdW-DF2's value with shared crowding where it differs. Each cycle has its own list of steps, whose choice can change a carbon-bearing precursor's growth hundreds of times, and decide whether there is any. A full layer can jam, since a step's products need their whole size in it, which can give a false lack of growth. Growth counts as the film's where it's near its composition, the precursor doesn't go on depositing with its residues, and no one foreign solid stays favoured, with over one atom a nm² of its foreign elements on the face, through all the doses (in unlimited growth, the precursor's) of the last cycle, or of most of the last ones where they swing. One usually is after some dose, so a real film may be impure. Growth doesn't count as self-limited where a longer dose of the precursor, or of a co-reactant with Al or Zn, was found to raise the deposit steeply, to several layers. All four functionals put every checked deposition from a halide, a carbonyl or RuO4 too far uphill, by about half of its enthalpy's mean size, so a lack of growth, or etching, may be false even where they agree. This model missed our pass mark against published processes (70% of each outcome right, and temperatures within 50 K, better than guessing their median and 75% in order). So did an earlier version, whose cases guided its changes. It ran at its own doses, on flat faces, and is fitted to no case, but wasn't built blind to any. Growth counted, self-limited or not, at any temperature that the paper tried, unless one foreign solid stayed favoured. The figures are rev-vdW-DF2's. Its new cases are too few for a pass. Of 6 processes that grew the metal, it grew it in 3, but all of those are just old cases with one more dose. In 6 that grew an oxide or a nitride, it grew no metal, but nothing else either. For 7 precursors, its temperatures of decomposition were a mean 219 K from the published ones (42% of the absolute temperature; +162 K with its sign), or 120 K (23%; +40 K) if their carbon can become graphite, against 85 K for guessing their median. Many of the published ones are only upper bounds, and one is disputed. On the old cases, which are no test of the changes, it grew the metal in 19 of the 24 that did (RPBE in 4, and rev-vdW-DF2 in 2 if every adsorbate crowds every other), and wrongly in 3 of the 11 that didn't. It was off by 78 K (16%; +58 K) in 18 lowest reported temperatures of growth, against 47 K for guessing, and by 267 K (50%; +255 K) in 8 of decomposition, or 126 K (24%; +37 K) with graphite, against 86 K. Temperatures outside 50 to 650 °C count as those ends, and without graphite 9 of the 15 precursors didn't decompose below 650 °C. Most of the processes that grew the metal burn the ligands of Ru, Rh or Ir, and none confirms the model's growth from a chloride, or of a silicide or an aluminide. The model also missed our pass mark on published processes for Co, Cu, Ni, Pt, W and four nitrides, with no silicide or aluminide among them. They were listed beforehand, but the model was then changed after runs on closely related cycles, and a few weren't calculated. In rev-vdW-DF2 it grew the metal in 13 of 15 that did (7 if every adsorbate crowds every other, and 4 in RPBE), though two of those were only a Cu precursor's own decomposition. The count stayed at 13 until more of nitrogen's steps were added, which made it 14, but that came after these results had been seen, so the gain is no test. It grew the metal in just 2 of 12 more that had been set aside as poorer tests. It grew a conducting nitride in 2 of 10 that did, and only from 450 °C. Of 28 that gave an oxide, another nitride or nothing, it wrongly grew the conductor in 11 (4 with that crowding), and nothing in 14. With O₂ or O₃ as the only co-reactant, all 12 processes of Co, Cu, Ni and W really gave oxides, but it gave the metal in 7. It was off by a mean 122 K (23% of the absolute temperature; +89 K with its sign) in 11 lowest reported temperatures of growth, most of all on the nitrides, against 79 K for guessing their median. In 11 temperatures of decomposition, many only bounds and none on Cu or Ni, it was off by 264 K (51%; +264 K), or 135 K (26%; +84 K) with graphite, against 66 K. Those figures count as 650 °C the 2 that didn't grow below that, and the 7 that didn't decompose (1 with graphite)."], "members": [{"member": "C49-TiSi₂(021)", "note": "With shared crowding, 175 K. TiF3 leaves as fast as its vapour pressure in the model allows at 375 to 450 °C in r²SCAN+rVV10; 325 to 350 °C in optB88-vdW. That rate is an upper bound, and the pressure can be several powers of ten off, so any etching, onset or end of growth there is unsure. In rev-vdW-DF2 at 350 to 400 °C a dose converts or removes nearly all of the main solid in the one layer within reach, so with a deeper reach it might go on. Near or below the simulated amounts of SiCl*, DFT's layers rebuild the face or react, so their saturation is unsure, and a real face may go on reacting.", "optB88-vdW": 225.0, "RPBE": 0.0}, {"member": "C54-TiSi₂(111)", "note": "With shared crowding, 0 K. TiF3 leaves as fast as its vapour pressure in the model allows at 375 to 425 °C in r²SCAN+rVV10; 325 to 350 °C in optB88-vdW. That rate is an upper bound, and the pressure can be several powers of ten off, so any etching, onset or end of growth there is unsure. In rev-vdW-DF2 at 375 to 400 °C a dose converts or removes nearly all of the main solid in the one layer within reach, so with a deeper reach it might go on. Near or below the simulated amounts of F* and Si*, DFT's layers rebuild the face or react, so their saturation is unsure, and a real face may go on reacting.", "RPBE": 0.0}, {"member": "C54-TiSi₂(131)", "note": "TiF3 leaves as fast as its vapour pressure in the model allows at 275 to 325 °C in rev-vdW-DF2; 375 to 475 °C in r²SCAN+rVV10; 325 to 400 °C in optB88-vdW. That rate is an upper bound, and the pressure can be several powers of ten off, so any etching, onset or end of growth there is unsure. Whether the film grows up to 400 °C in rev-vdW-DF2 is reversed if a metal atom can join or leave the film with one halogen, as at a kink. Near or below the simulated amounts of Si*, DFT's layers rebuild the face or react, so their saturation is unsure, and a real face may go on reacting.", "rev-vdW-DF2": 0.0, "r²SCAN+rVV10": 0.0}, {"member": "Ti₅Si₃(0001)", "note": "TiF3 leaves as fast as its vapour pressure in the model allows at 375 to 500 °C in r²SCAN+rVV10; 325 to 400 °C in optB88-vdW. That rate is an upper bound, and the pressure can be several powers of ten off, so any etching, onset or end of growth there is unsure. In rev-vdW-DF2 at 375 to 400 °C a dose converts or removes nearly all of the main solid in the one layer within reach, so with a deeper reach it might go on.", "rev-vdW-DF2": 0.0, "r²SCAN+rVV10": 0.0, "optB88-vdW": 0.0, "RPBE": 0.0}]}]}